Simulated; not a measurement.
{"formula": "K4BaP2S8", "space_group": "Ibam", "property": "Bader charges", "method": {"name": "r²SCAN+rVV10, with Bader's analysis of the density", "program": "our DFT code", "known_error": "In our tests on over 100 crystals, our DFT code's and VASP's mean charges of an element differed by 0.01 e in the median, and by about 0.3 e at most, in perchlorates, where our DFT code's match a calculation with all the electrons."}, "notes": ["A Bader charge is not an oxidation state: in a salt it's usually smaller, and in an alloy it also counts how the atoms share the space.", "Our own script averages the atoms' charges, and gives any maximum of the density on a bond between two like atoms of a non-metal or metalloid to those atoms.", "The remaining notes are on the crystal's structure and ground state.", "The gap in r²SCAN+rVV10 is typically 20 to 30% too narrow, by our tests."], "structure": {"cell": {"a": 8.84, "b": 18.279, "c": 9.812}, "sites": [["K", "8g", 0, 0.2469, 0.25], ["K", "8j", 0.1291, 0.4188, 0], ["Ba", "4a", 0, 0, 0.25], ["P", "8j", 0.2131, 0.1319, 0], ["S", "8j", 0.0164, 0.8883, 0], ["S", "8j", 0.2512, 0.2412, 0], ["S", "16k", 0.1909, 0.416, 0.3325]], "relaxed_in": "r²SCAN+rVV10", "starting_structure": "a guess, made by putting other elements into another crystal's structure, and relaxing or resizing it with learned potentials"}, "values": {"mean_charges_e": {"K": 0.84, "Ba": 1.49, "P": 1.62, "S": -1.01}, "mean_basin_volumes_Å3": {"K": 21.8, "Ba": 26.0, "P": 10.0, "S": 32.9}}, "ground_state": {"method": "r²SCAN+rVV10", "program": "our DFT code", "energy_above_hull_meV_per_atom": 0, "magnetic_order": "none"}, "run_times": {"this_property": ["Our DFT code, r²SCAN+rVV10 single point with Bader charges (30 atoms, 48 k-points): 31 s on 16 vCPUs (Intel Xeon)."]}}